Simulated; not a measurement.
{"reaction": "PtCl2(CO)2 + Si2H6 → Pt(SiH3)Cl(CO)2 + SiH3Cl", "what": "Silylation in the gas: Cl on Pt changes places with SiH3 on the Si of Si2H6.", "about": "One reaction of two uncharged molecules in the gas. The first is a precursor for atomic layer or chemical vapour deposition, a fragment of one or the product of its earlier exchanges, and the other a co-reactant, etchant, by-product or radical that it may meet. Such reactions run where doses overlap, and are only analogues of those on a surface. The reaction was listed by rule, so the same pair may react faster in another way, and its molecules may never have been made. Each is taken as a monomer, though some, such as BH3 and many of Al's, dimerise. Formulas show which atoms are joined, and no multiple bonds.", "method": {"program": "PySCF 2.15.1, in Gaussian basis sets with density fitting. Elements beyond Kr have scalar-relativistic core potentials, and lighter ones no relativity.", "search": "The learned potential OrbMol-v2 searched each molecule's shapes, conformers and spins. It sought the path from random guesses with the bonds half made, and by drawing the free molecules together, and followed each saddle down on both sides. Isomers of one complex are taken to interconvert freely.", "structures": "The lowest few forms of each molecule and the lowest path's saddles were relaxed in ωB97X-D3(BJ), in def2-TZVP with def2-SVP on C and H. So were that path's intermediates, and the reactants' complex and the deepest one where the potential binds them by over 34 kJ/mol, in one whole spin. That functional also gave the harmonic vibrations (by finite differences), the dipoles, the Mayer bond orders and the Hirshfeld charges, whose free atoms are spherical, spin-restricted Hartree–Fock ones.", "energies": "Single points on those structures in def2-TZVPD, with no counterpoise correction. ωB97M-V is the main method, and each molecule has the spin that is lowest in it. Open shells are unrestricted, and so is a singlet saddle, pair's complex or molecule with a partly filled d shell, where ωB97X-D3(BJ) finds that lower. Those states were tested for stability only in that functional, from which the others start. The d⁰ molecules of Cr, Ru and Os were tested too, unless a doubt says otherwise, but are taken as open shells only where all four functionals prefer that by 8 kJ/mol or more, since exact exchange favours it. Other singlet molecules are restricted and untested. r²SCAN has no exact exchange, and usually puts barriers too low. Spin–orbit coupling is left out, but for the levels of free O, OH and halogen atoms, which are from separate first-order PBE0 runs in our DFT code.", "CCSD(T)": "On restricted Hartree–Fock orbitals with a frozen core, in def2-TZVPP, plus MP2's change on going to def2-QZVPP. It isn't extrapolated to a complete basis. Transition metals' outer s and p shells, and the d shells of Ga to Br and In to I, are correlated in these valence bases with no counterpoise correction, which overbinds their saddles and complexes (by up to 26 kJ/mol, or 39%, in a few tests in MP2).", "thermal_terms": "Ideal gases at 1 bar, of rigid rotors with unscaled harmonic vibrations, each in one conformer. The entropy of modes under about 100 cm⁻¹ is damped by Grimme's formula. All the methods share these terms.", "rates": "Transition-state theory from the free reactants over each saddle, with Eckart's tunnelling. That is in series with their meeting, as hard spheres 5 Å across, and with the products' parting, by detailed balance with such a meeting (or for a single product, with its falling apart at kT/h). They're forward rates, in the limit of high pressure, with any complex in a steady state. An error of 10 kJ/mol changes one eightfold at 300 °C. The shared entropies' error can be tenfold too, and isn't in the spread."}, "known_errors": ["Against measurements on small molecules, ωB97M-V missed three of our five marks. Its reaction enthalpies are off by 7 kJ/mol on average (8%) in 27 cases with no transition metal, which passed, and by 20 (24%) in 14 with one, which missed. Its 16 rates of abstraction are off threefold on average, which passed. Its 12 other rates are off twentyfold, and their changes between like cases by 106%, which missed. The worst are its only two of transition metals: Ti(NMe2)4 with NH3 is ten million times too slow, for no known reason, and Fe(CO)4 with H2, which changes spin, 20,000 times too fast. Its 20 activation energies are off by 7 kJ/mol (42%), which missed. In that order CCSD(T), which lacks that Ti case, is off by 6%, 16%, elevenfold, eightfold and 21%. Four more cases have no calculated rate. Nearly all the rates are of silanes and germanes, and none is of Mo, W, Ru, Rh or Ir, nor of an exchange between centres, a silylation, an addition to an oxo or a transfer of O.", "In 47 random cases with a rate, most of them small, a separate search from other random starts gave one over ten times higher in 1 (2%), by 300,000 times, and over ten times lower in 2.", "DFT refines only the potential's lowest saddle for a stage, unless that fails. "], "molecules": {"PtCl2(CO)2": {"spin": "singlet", "reacting_bonds": ["Pt–Cl 2.28 Å, order 0.81"], "charges_e": ["Pt +0.33"], "dipole_D": 5.68, "symmetry_number": 2}, "Si2H6": {"spin": "singlet", "reacting_bonds": ["Si–Si 2.33 Å, order 0.95"], "charges_e": ["Si +0.20"], "dipole_D": 0.0, "symmetry_number": 6}, "Pt(SiH3)Cl(CO)2": {"spin": "singlet", "reacting_bonds": ["Pt–Si 2.36 Å, order 0.83"], "charges_e": ["Pt +0.20"], "dipole_D": 3.8, "symmetry_number": 1}, "SiH3Cl": {"spin": "singlet", "reacting_bonds": ["Si–Cl 2.05 Å, order 1.13"], "charges_e": ["Si +0.34"], "dipole_D": 1.34, "symmetry_number": 3}}, "reaction_enthalpy_at_298_K_kJ_mol": {"ωB97M-V": -121.3, "PW6B95-D3(BJ)": -109.1, "PBE0-D3(BJ)": -101.5, "r²SCAN-D4": -97.9, "CCSD(T)": -113.3, "range": "23.4 kJ/mol, 22% of their mean size", "signs": "agree"}, "of_which_zero_point_kJ_mol": 2.1, "reaction_entropy_at_298_K_J_mol_K": 10.3, "ωB97M-V_reaction_free_energy_at_1_bar_kJ_mol": {"100 °C": -124.8, "200 °C": -125.4, "300 °C": -125.8, "400 °C": -126.2}, "paths": [{"whole_spin": "singlet", "tries": 216, "path": "The lowest that one search found. A lower one may exist.", "another_search": "Those tries were in two searches, of which the other gave a path that DFT didn't confirm whole.", "stages": [{"saddle_between": "the reactants' complex and an intermediate that of the reacting bonds has only the old Pt–Cl and the new Pt–Si, by descents in DFT", "imaginary_mode_cm-1": "209i", "enthalpy_over_the_free_reactants_at_298_K_kJ_mol": {"ωB97M-V": 106.0, "PW6B95-D3(BJ)": 104.9, "PBE0-D3(BJ)": 103.8, "r²SCAN-D4": 109.2, "CCSD(T)": 114.9, "range": "11.1 kJ/mol, 10% of their mean size", "signs": "agree"}, "of_which_zero_point_kJ_mol": 6.1, "entropy_at_298_K_J_mol_K": -169.7, "parting": ["Pt–Cl 2.37 Å, order 0.72", "Si–Si 2.47 Å, order 0.86"], "forming": ["Pt–Si 2.71 Å, order 0.19", "Si–Cl 3.07 Å, order 0.06"], "other_bonds_between_the_two": ["Pt–Si 2.78 Å, order 0.17"], "charge_on_the_first_reactants_atoms_e": 0.09, "structure_Å": "Pt 0.00 0.00 0.00; C -1.09 -0.95 -1.24; O -1.77 -1.51 -1.94; C 1.00 1.04 -1.30; O 1.61 1.67 -2.01; Cl 1.13 1.24 1.59; Cl -1.96 -0.01 1.34; Si 2.15 -1.61 0.40; H 2.86 -0.55 -0.35; H 2.28 -2.84 -0.43; H 2.86 -1.75 1.69; Si 0.09 -2.29 1.57; H 0.93 -3.51 1.77; H -1.14 -2.79 0.91; H -0.10 -1.63 2.87"}, {"saddle_between": "an intermediate that of the reacting bonds has only the old Pt–Cl and the new Pt–Si and the products' complex, by descents in DFT", "imaginary_mode_cm-1": "218i", "enthalpy_over_the_free_reactants_at_298_K_kJ_mol": {"ωB97M-V": 10.3, "PBE0-D3(BJ)": 17.2, "r²SCAN-D4": 19.4, "CCSD(T)": 19.6, "range": "9.3 kJ/mol, 56% of their mean size", "signs": "agree"}, "of_which_zero_point_kJ_mol": 7.3, "entropy_at_298_K_J_mol_K": -163.4, "parting": ["Pt–Cl 2.57 Å, order 0.27", "Si–Si 3.33 Å, order 0.11"], "forming": ["Pt–Si 2.36 Å, order 0.85", "Si–Cl 2.29 Å, order 0.80"], "other_bonds_between_the_two": ["Pt–Si 2.58 Å, order 0.47"], "charge_on_the_first_reactants_atoms_e": 0.05, "structure_Å": "Pt 0.00 0.00 0.00; C -0.26 -0.84 -1.72; O -0.42 -1.39 -2.70; C -0.04 0.91 1.71; O -0.06 1.39 2.73; Cl -0.60 -2.10 1.08; Cl 2.54 -0.35 0.15; Si 1.85 1.58 -0.86; H 3.01 1.47 -1.78; H 2.08 2.50 0.28; H 0.87 2.28 -1.76; Si -1.48 1.68 -0.74; H -1.03 3.01 -0.25; H -2.83 1.39 -0.21; H -1.53 1.69 -2.22"}], "lowest_complexes_found": [{"what": "an intermediate that of the reacting bonds has only the old Pt–Cl and the new Pt–Si", "enthalpy_over_the_free_reactants_at_298_K_kJ_mol": {"ωB97M-V": -38.1, "PW6B95-D3(BJ)": -19.3, "PBE0-D3(BJ)": -18.5, "r²SCAN-D4": -15.2, "range": "22.9 kJ/mol, 101% of their mean size", "signs": "agree"}, "entropy_at_298_K_J_mol_K": -147.1, "parting": ["Pt–Cl 2.44 Å, order 0.62", "Si–Si 3.39 Å, order 0.05"], "forming": ["Pt–Si 2.37 Å, order 0.78", "Si–Cl 3.16 Å, order 0.10"], "other_bonds_between_the_two": ["Pt–Si 2.37 Å, order 0.73", "Cl–Si 4.80 Å, order 0.15"], "charge_on_the_first_reactants_atoms_e": 0.04}]}], "rates": {"°C": [100, 200, 300, 400], "log10_rate_constant_cm3_per_molecule_and_s": {"ωB97M-V": [-30.2, -26.9, -24.7, -23.2], "PBE0-D3(BJ)": [-29.9, -26.7, -24.5, -23.0], "r²SCAN-D4": [-30.6, -27.2, -25.0, -23.4], "CCSD(T)": [-31.4, -27.9, -25.5, -23.9], "range": [1.5, 1.2, 1.0, 0.9]}, "ωB97M-V_log10_chance_per_collision": [-20.6, -17.4, -15.3, -13.8], "ωB97M-V_limited_at_300_°C_by": "a saddle", "ωB97M-V_tunnelling_factor_at_the_highest_saddle": [1.0, 1.0, 1.0, 1.0]}, "doubts": ["Some of these results are doubtful; see the notes after them."], "notes_on_the_results": {"doubts": ["The singlet saddle didn't converge in PW6B95-D3(BJ).", "Only one of the two searches found the lowest saddle, and it found no other near it. So this pair's saddles are easily missed, and a far lower one may exist."]}, "run_times": ["search over shapes, conformers and spins, with the learned potential OrbMol-v2, 4 runs (5 to 10 atoms): 12 to 27 s each on 4 vCPUs (AMD EPYC, Intel Xeon).", "ωB97X-D3(BJ) relaxations and vibrations, and single points in four functionals, in PySCF (7 atoms): 2,332 s on 16 vCPUs (AMD EPYC).", "ωB97X-D3(BJ) relaxations and vibrations, and single points in four functionals, in PySCF, 2 runs (5 to 8 atoms): 37 to 60 s each on 4 vCPUs (AMD EPYC).", "ωB97X-D3(BJ) relaxations and vibrations, and single points in four functionals, in PySCF (10 atoms): 657 s on 8 vCPUs (Intel Xeon).", "search for a reaction's path, with the learned potential OrbMol-v2, 2 runs (15 atoms): 511 to 792 s each on 16 vCPUs (AMD EPYC).", "ωB97X-D3(BJ) saddle search and vibrations, and single points in four functionals, in PySCF, 3 runs (15 atoms): 2,320 to 4,898 s each on 16 vCPUs (AMD EPYC, Intel Xeon).", "ωB97X-D3(BJ) relaxation of a complex, its vibrations, and single points in four functionals, in PySCF (15 atoms): 1,048 s on 16 vCPUs (AMD EPYC).", "CCSD(T) in a triple-zeta basis, and MP2 in that and a quadruple-zeta one, in PySCF, 2 runs (15 atoms): 6,078 to 8,961 s each on 32 vCPUs (AMD EPYC).", "CCSD(T) in a triple-zeta basis, and MP2 in that and a quadruple-zeta one, in PySCF, 2 runs (7 to 10 atoms): 822 to 1,456 s each on 16 vCPUs (AMD EPYC).", "CCSD(T) in a triple-zeta basis, and MP2 in that and a quadruple-zeta one, in PySCF, 2 runs (5 to 8 atoms): 24 to 59 s each on 4 vCPUs (AMD EPYC)."]}